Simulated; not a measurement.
{"property": "segregation of a dopant, solute or vacancy to a planar fault", "host": "AlP", "host_structure": "zinc-blende", "fault": "intrinsic stacking fault on (1 1 1)", "guest": "S on a site of P, at a charge of +1", "series": ["Guests on sites of P at the intrinsic stacking fault on (1 1 1) in zinc-blende AlP"], "definition": "A segregation energy is that of the cell with the guest at a site, less that with it at the reference, 12.2 Å from the fault's middle. A negative one means that the fault binds the guest. The cell has a uniform background of opposite charge, and no free carriers. The record is for this charge alone, which needn't be the stable one. The fault is polar: in r²SCAN an electron's potential energy steps by +0.069 eV across it, as the height rises towards the cation face. So a positive guest lies 0.069 eV higher anywhere below the fault, until free carriers screen the step. Its energies are shifted to count from the crystal on the other side, with the repeated cell's own field taken out. Every method takes r²SCAN's step, so they agree more than they otherwise would. ", "method": "r²SCAN in VASP 6.6.1, with plane waves and PAW, in a fixed periodic cell of 192 sites, in which the faults lie 25 Å apart and the guest 13.4 Å from its images. The learned potential PET-MAD, which knows no charge, relaxed 24 starts, with the guest or its neighbours pushed off each site. r²SCAN relaxed every atom, from each ideal site, shaken and without symmetry. It took the PAW files P, Al and S, and our own optimiser moved the atoms. Any Bader charges are critic2's, on VASP's grid, and any moments are within the PAW spheres. The plane waves had a cutoff of 350 eV, with Gaussian smearing of 0.01 eV, and energies are taken to zero width. The k-mesh was 2×2×1, shifted off Γ. Each final structure was run with and without spin, unless it had closed shells and a gap of over 0.4 eV, and the lower state kept. HSE06 and PBEsol repeated the main sites as single points on r²SCAN's structures, at 350 and 350 eV. The structures were scaled by 1.000 for PBEsol, which brings the pure host to that functional's own volume. HSE06 began from r²SCAN's spin, at the one k-point (¼, ¼, ¼) and with a coarser grid for the orbitals, and its energies add r²SCAN's change from those to its own mesh and grid. There is no spin–orbit coupling, and no vibration or temperature. Neighbours are listed out to 2.89 Å, or to 1.22 times the nearest one's distance if that is more. The clean fault's and the perfect crystal's values are from smaller cells, with their own meshes and cutoffs. VASP's warning BRMIX is harmless where it comes from starting a charged cell with neutral atoms' densities.", "known_errors": "No segregation energy has been checked against a measurement. Wider or longer cells moved ten guests' energies by 0.003 eV (3%) on average, and at most by 0.019. A search with about three times the starts, and harder shakes, changed one of 32 cases drawn at random by over 0.01 eV: an interstitial H, by 0.08. None of those guests had a lone pair. Any checks and tests that are quoted were made in another program, our DFT code, on like cells. On 33 cases in semiconductors, the two programs' segregation energies differed on average by 0.005 eV (2%) in r²SCAN and 0.004 (2%) in HSE06, and at most by 0.04 of 1.5 eV.", "segregation_energy_on_the_site_nearest_the_fault's_middle_eV": {"r2SCAN": 0.043, "HSE06": 0.045, "PBEsol": 0.046}, "agreement": "The methods agree on the sign. They span 0.003, or 7% of their mean size.", "lowest_site_near_the_fault": {"height_ang": 5.93, "segregation_energy_eV": {"r2SCAN": 0.001, "HSE06": -0.001, "PBEsol": 0.001}}, "sites": [{"height_ang": -0.4, "segregation_energy_eV": {"r2SCAN": 0.043, "HSE06": 0.045, "PBEsol": 0.046}, "r2SCAN": {"without_the_guest": {"stacking": "hexagonal", "neighbours_ang": "3 Al at 2.371, 1 Al at 2.377"}, "neighbours_ang": "4 Al at 2.439", "move_off_the_site_ang": 0.0, "bader_charge_e": -1.6, "gap_on_a_mesh_that_misses_the_band_edges_eV": 2.23}}, {"height_ang": 2.77, "segregation_energy_eV": {"r2SCAN": 0.008, "HSE06": 0.007, "PBEsol": 0.01}, "r2SCAN": {"without_the_guest": {"stacking": "hexagonal", "neighbours_ang": "3 Al at 2.369, 1 Al at 2.377"}, "neighbours_ang": "3 Al at 2.437, 1 Al at 2.442", "move_off_the_site_ang": 0.0, "bader_charge_e": -1.6, "gap_on_a_mesh_that_misses_the_band_edges_eV": 2.23}}, {"height_ang": -3.57, "segregation_energy_eV": {"r2SCAN": 0.07}, "r2SCAN": {"without_the_guest": {"stacking": "cubic", "neighbours_ang": "4 Al at 2.371"}, "neighbours_ang": "4 Al at 2.439", "move_off_the_site_ang": 0.0, "bader_charge_e": -1.6, "gap_on_a_mesh_that_misses_the_band_edges_eV": 2.15}}, {"height_ang": 5.93, "segregation_energy_eV": {"r2SCAN": 0.001, "HSE06": -0.001, "PBEsol": 0.001}, "r2SCAN": {"without_the_guest": {"stacking": "cubic", "neighbours_ang": "4 Al at 2.369"}, "neighbours_ang": "4 Al at 2.438", "move_off_the_site_ang": 0.0, "bader_charge_e": -1.6, "gap_on_a_mesh_that_misses_the_band_edges_eV": 2.16}}, {"height_ang": -9.89, "segregation_energy_eV": {"r2SCAN": 0.069}, "r2SCAN": {"without_the_guest": {"stacking": "cubic", "neighbours_ang": "4 Al at 2.369"}, "neighbours_ang": "4 Al at 2.437", "move_off_the_site_ang": 0.0, "bader_charge_e": -1.6, "gap_on_a_mesh_that_misses_the_band_edges_eV": 2.04}}, {"height_ang": 12.25, "role": "the reference", "stands_at_eV": 0.0, "r2SCAN": {"without_the_guest": {"stacking": "cubic", "neighbours_ang": "4 Al at 2.369"}, "neighbours_ang": "4 Al at 2.437", "move_off_the_site_ang": 0.0, "bader_charge_e": -1.6, "gap_on_a_mesh_that_misses_the_band_edges_eV": 2.04}}], "clean_fault_r2SCAN": {"energy_mJ_per_m2": 22.9, "expansion_along_the_normal_ang": 0.022, "volume_for_each_site_ang3": 20.5}, "perfect_crystal_r2SCAN": {"space_group": "F-43m (216)", "unstrained_cell_to_which_the_indices_refer": {"a_ang": 5.472, "b_ang": 5.472, "c_ang": 5.472, "alpha": 90.0, "beta": 90.0, "gamma": 90.0}, "bulk_modulus_at_fixed_shape_and_sites_GPa": 91, "unstrained_gap_on_its_own_denser_mesh_eV": 1.92}, "structures_r2SCAN": {"about": "The atoms are those nearest the guest, in Å from it, with z along the fault's normal.", "cell_ang": [[11.608, -6.702, 0.0], [0.0, 13.404, 0.0], [0.0, 0.0, 25.297]], "at_a_height_of_-0.4_ang": ["S 0.000 0.000 0.000", "Al -1.989 1.149 0.816", "Al 1.990 1.149 0.816", "Al 0.000 -2.298 0.817", "Al 0.001 0.000 -2.441", "P -1.941 -3.336 -0.008", "P -3.859 -0.013 -0.007", "P -1.918 3.349 -0.008", "P 1.919 3.349 -0.008", "P 3.860 -0.013 -0.008", "P 1.941 -3.336 -0.008", "P 0.001 -2.238 -3.155", "P -1.937 1.119 -3.155", "P 1.939 1.119 -3.155", "P 1.926 1.112 3.168", "P 0.000 -2.223 3.168", "P -1.925 1.112 3.168", "Al 0.000 0.000 3.982"], "at_the_reference": ["S 0.000 0.000 0.000", "Al 1.988 -1.148 0.813", "Al 0.000 0.001 -2.436", "Al -0.001 2.298 0.813", "Al -1.991 -1.149 0.813", "P 1.920 -1.109 3.157", "P -0.001 2.218 3.157", "P -1.922 -1.109 3.157", "P 3.859 0.010 -0.009", "P 1.921 -3.347 -0.009", "P 1.937 1.119 -3.146", "P 1.938 3.338 -0.009", "P -0.001 -2.237 -3.146", "P -1.938 1.119 -3.146", "P -1.923 -3.348 -0.009", "P -3.861 0.010 -0.009", "P -1.939 3.338 -0.009"]}, "run_times": ["r²SCAN relaxation of the perfect crystal, in VASP (2 atoms): 87 s on 16 vCPUs (Intel Xeon).", "r²SCAN relaxation of a fault, with single points of it and of the perfect crystal, in VASP, 2 runs (16 to 28 atoms): 332 to 987 s each on 32 vCPUs (AMD EPYC, Intel Xeon).", "a search of a guest's sites and forms on the learned potential PET-MAD (192 atoms): 81 s on 16 vCPUs (AMD EPYC).", "r²SCAN runs of the wide cell without a guest, in VASP, 2 runs (192 atoms): 764 to 2,170 s each on 32 vCPUs (AMD EPYC).", "r²SCAN relaxation and single point of a guest at one site, in VASP, 6 runs (192 atoms): 1,102 to 2,076 s each on 32 vCPUs (AMD EPYC, Intel Xeon).", "HSE06 single points on r²SCAN's structures, in VASP, 4 runs (192 atoms): 1,171 to 1,351 s each on 32 vCPUs (AMD EPYC).", "PBEsol search for the perfect crystal's volume, in VASP (2 atoms): 7 s on 16 vCPUs (Intel Xeon).", "PBEsol single points on r²SCAN's structures, in VASP, 4 runs (192 atoms): 264 to 458 s each on 32 vCPUs (AMD EPYC)."]}